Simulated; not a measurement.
{"series": "Diffusion of the Cu interstitial along grain boundaries of CuAl2 (θ phase)", "what_changes": "the boundary", "about": "These values are gathered from the members' own records, and the series may have further members that aren't given here. A pair of members is compared in the methods that have both. The methods disagree on it if two put it in opposite orders, each by more than any stated margin, and it's otherwise too close to tell if one is within that margin. Signs are counted likewise. A percentage is null where the mean size is within the margin. Agreement between methods doesn't show that they're right.", "quantities": [{"quantity": "migration barrier in the easiest direction, in eV", "methods_and_checks": ["r²SCAN forms and saddles in the DFT code, from a learned potential's search, with the other methods as single points on those structures, scaled to their own lattices. They're at 0 K, with one defect in a small periodic cell. Each migration barrier counts from the lowest state in its own cell, so a boundary that binds the mover can have a higher one than the crystal and still carry more. A migration barrier leaves out the cost of forming the defect. Antisites weren't sought beside a guest, while one of the host's own defects stands for any small group that was found with that atom less or more. Too few measurements could be compared to pass or fail our migration barriers in conducting compounds. The mean error of r²SCAN was 1.56 eV for 3 loosely measured activation energies of guests in films of TiN (205% of their size, with all of ours too high). Such measurements disagree widely, and a film may have open gaps between its grains."], "members": [{"member": "(101)[010] symmetric tilt boundary", "r²SCAN": 0.97, "PBEsol": 0.92, "RPBE": 0.82}, {"member": "(112)[1-10] symmetric tilt boundary", "note": "For the Cu interstitial, at the boundary: its highest hop along [1-10] moves 5 atoms at once, by 7.8 Å in all, in a cell only 9.8 Å wide, so its barrier may depend on that width.", "r²SCAN": 1.26, "PBEsol": 1.31, "RPBE": 1.1}, {"member": "Σ5 (310)[001] symmetric tilt boundary", "r²SCAN": 1.19, "PBEsol": 1.13, "RPBE": 1.0}, {"member": "(211) twin boundary", "r²SCAN": 1.25, "PBEsol": 1.19, "RPBE": 0.98}, {"member": "metastable form of the Σ5 (310)[001] symmetric tilt boundary", "note": "For the Cu interstitial, at the boundary: the host can rebuild around it into a structure that is 0.31 eV lower in r²SCAN, at the relaxations' settings. That was set aside, so its forms here are only metastable, and a route through rebuilt ones might have a lower top.", "r²SCAN": 0.16, "PBEsol": 0.15, "RPBE": 0.12}], "agreement": {"margin": 0.05, "all methods": {"on_each_member's_sign": {"agree": 5, "disagree": 0}, "on_each_pair's_order": {"agree": 8, "disagree": 0, "too_close_to_tell": 2}}, "PBEsol against r²SCAN": {"on_each_member's_sign": {"agree": 5, "disagree": 0}, "on_each_pair's_order": {"agree": 9, "disagree": 0, "too_close_to_tell": 1}, "mean_difference": -0.026, "mean_absolute_difference_as_percent_of_the_mean_size": 4.8, "mean_absolute_difference_in_changes_between_members_as_percent_of_their_mean_size": 10.9}, "RPBE against r²SCAN": {"on_each_member's_sign": {"agree": 5, "disagree": 0}, "on_each_pair's_order": {"agree": 8, "disagree": 0, "too_close_to_tell": 2}, "mean_difference": -0.162, "mean_absolute_difference_as_percent_of_the_mean_size": 16.8, "mean_absolute_difference_in_changes_between_members_as_percent_of_their_mean_size": 20.2}}}, {"quantity": "segregation energy of the lowest state, in eV (negative where it's bound)", "methods_and_checks": ["r²SCAN forms and saddles in the DFT code, from a learned potential's search, with the other methods as single points on those structures, scaled to their own lattices. They're at 0 K, with one defect in a small periodic cell. Each migration barrier counts from the lowest state in its own cell, so a boundary that binds the mover can have a higher one than the crystal and still carry more. A migration barrier leaves out the cost of forming the defect. Antisites weren't sought beside a guest, while one of the host's own defects stands for any small group that was found with that atom less or more. Too few measurements could be compared to pass or fail our migration barriers in conducting compounds. The mean error of r²SCAN was 1.56 eV for 3 loosely measured activation energies of guests in films of TiN (205% of their size, with all of ours too high). Such measurements disagree widely, and a film may have open gaps between its grains."], "members": [{"member": "(101)[010] symmetric tilt boundary", "r²SCAN": -0.85, "PBEsol": -0.79, "RPBE": -0.74}, {"member": "(112)[1-10] symmetric tilt boundary", "note": "For the Cu interstitial, at the boundary: its highest hop along [1-10] moves 5 atoms at once, by 7.8 Å in all, in a cell only 9.8 Å wide, so its barrier may depend on that width.", "r²SCAN": -1.24, "PBEsol": -1.24, "RPBE": -1.07}, {"member": "Σ5 (310)[001] symmetric tilt boundary", "r²SCAN": -1.09, "PBEsol": -1.01, "RPBE": -0.91}, {"member": "(211) twin boundary", "r²SCAN": -0.82, "PBEsol": -0.78, "RPBE": -0.68}, {"member": "metastable form of the Σ5 (310)[001] symmetric tilt boundary", "note": "For the Cu interstitial, at the boundary: the host can rebuild around it into a structure that is 0.31 eV lower in r²SCAN, at the relaxations' settings. That was set aside, so its forms here are only metastable, and a route through rebuilt ones might have a lower top.", "r²SCAN": -1.27, "PBEsol": -1.2, "RPBE": -1.03}], "agreement": {"margin": 0.05, "all methods": {"on_each_member's_sign": {"agree": 5, "disagree": 0}, "on_each_pair's_order": {"agree": 8, "disagree": 0, "too_close_to_tell": 2}}, "PBEsol against r²SCAN": {"on_each_member's_sign": {"agree": 5, "disagree": 0}, "on_each_pair's_order": {"agree": 8, "disagree": 0, "too_close_to_tell": 2}, "mean_difference": 0.05, "mean_absolute_difference_as_percent_of_the_mean_size": 4.7, "mean_absolute_difference_in_changes_between_members_as_percent_of_their_mean_size": 14.7}, "RPBE against r²SCAN": {"on_each_member's_sign": {"agree": 5, "disagree": 0}, "on_each_pair's_order": {"agree": 8, "disagree": 0, "too_close_to_tell": 2}, "mean_difference": 0.168, "mean_absolute_difference_as_percent_of_the_mean_size": 15.9, "mean_absolute_difference_in_changes_between_members_as_percent_of_their_mean_size": 23.3}}}, {"quantity": "migration barrier in the easiest direction less the perfect crystal's, in eV", "methods_and_checks": ["r²SCAN forms and saddles in the DFT code, from a learned potential's search, with the other methods as single points on those structures, scaled to their own lattices. They're at 0 K, with one defect in a small periodic cell. Each migration barrier counts from the lowest state in its own cell, so a boundary that binds the mover can have a higher one than the crystal and still carry more. A migration barrier leaves out the cost of forming the defect. Antisites weren't sought beside a guest, while one of the host's own defects stands for any small group that was found with that atom less or more. Too few measurements could be compared to pass or fail our migration barriers in conducting compounds. The mean error of r²SCAN was 1.56 eV for 3 loosely measured activation energies of guests in films of TiN (205% of their size, with all of ours too high). Such measurements disagree widely, and a film may have open gaps between its grains."], "members": [{"member": "(101)[010] symmetric tilt boundary", "r²SCAN": 0.23, "PBEsol": 0.24, "RPBE": 0.22}, {"member": "(112)[1-10] symmetric tilt boundary", "note": "For the Cu interstitial, at the boundary: its highest hop along [1-10] moves 5 atoms at once, by 7.8 Å in all, in a cell only 9.8 Å wide, so its barrier may depend on that width.", "r²SCAN": 0.52, "PBEsol": 0.63, "RPBE": 0.5}, {"member": "Σ5 (310)[001] symmetric tilt boundary", "r²SCAN": 0.44, "PBEsol": 0.44, "RPBE": 0.4}, {"member": "(211) twin boundary", "r²SCAN": 0.5, "PBEsol": 0.51, "RPBE": 0.38}, {"member": "metastable form of the Σ5 (310)[001] symmetric tilt boundary", "note": "For the Cu interstitial, at the boundary: the host can rebuild around it into a structure that is 0.31 eV lower in r²SCAN, at the relaxations' settings. That was set aside, so its forms here are only metastable, and a route through rebuilt ones might have a lower top.", "r²SCAN": -0.58, "PBEsol": -0.53, "RPBE": -0.48}], "agreement": {"margin": 0.05, "all methods": {"on_each_member's_sign": {"agree": 5, "disagree": 0}, "on_each_pair's_order": {"agree": 8, "disagree": 0, "too_close_to_tell": 2}}, "PBEsol against r²SCAN": {"on_each_member's_sign": {"agree": 5, "disagree": 0}, "on_each_pair's_order": {"agree": 9, "disagree": 0, "too_close_to_tell": 1}, "mean_difference": 0.036, "mean_absolute_difference_as_percent_of_the_mean_size": 7.9, "mean_absolute_difference_in_changes_between_members_as_percent_of_their_mean_size": 10.5}, "RPBE against r²SCAN": {"on_each_member's_sign": {"agree": 5, "disagree": 0}, "on_each_pair's_order": {"agree": 8, "disagree": 0, "too_close_to_tell": 2}, "mean_difference": -0.018, "mean_absolute_difference_as_percent_of_the_mean_size": 12.8, "mean_absolute_difference_in_changes_between_members_as_percent_of_their_mean_size": 19.0}}}, {"quantity": "activation energy of that mover's dilute flux in the easiest direction less the perfect crystal's, in eV (with the segregation energy counted)", "methods_and_checks": ["r²SCAN forms and saddles in the DFT code, from a learned potential's search, with the other methods as single points on those structures, scaled to their own lattices. They're at 0 K, with one defect in a small periodic cell. Each migration barrier counts from the lowest state in its own cell, so a boundary that binds the mover can have a higher one than the crystal and still carry more. A migration barrier leaves out the cost of forming the defect. Antisites weren't sought beside a guest, while one of the host's own defects stands for any small group that was found with that atom less or more. Too few measurements could be compared to pass or fail our migration barriers in conducting compounds. The mean error of r²SCAN was 1.56 eV for 3 loosely measured activation energies of guests in films of TiN (205% of their size, with all of ours too high). Such measurements disagree widely, and a film may have open gaps between its grains."], "members": [{"member": "(101)[010] symmetric tilt boundary", "r²SCAN": -0.62, "PBEsol": -0.55, "RPBE": -0.52}, {"member": "(112)[1-10] symmetric tilt boundary", "note": "For the Cu interstitial, at the boundary: its highest hop along [1-10] moves 5 atoms at once, by 7.8 Å in all, in a cell only 9.8 Å wide, so its barrier may depend on that width.", "r²SCAN": -0.72, "PBEsol": -0.61, "RPBE": -0.57}, {"member": "Σ5 (310)[001] symmetric tilt boundary", "r²SCAN": -0.64, "PBEsol": -0.57, "RPBE": -0.52}, {"member": "(211) twin boundary", "r²SCAN": -0.31, "PBEsol": -0.27, "RPBE": -0.29}, {"member": "metastable form of the Σ5 (310)[001] symmetric tilt boundary", "note": "For the Cu interstitial, at the boundary: the host can rebuild around it into a structure that is 0.31 eV lower in r²SCAN, at the relaxations' settings. That was set aside, so its forms here are only metastable, and a route through rebuilt ones might have a lower top.", "r²SCAN": -1.85, "PBEsol": -1.73, "RPBE": -1.51}], "agreement": {"margin": 0.05, "all methods": {"on_each_member's_sign": {"agree": 5, "disagree": 0}, "on_each_pair's_order": {"agree": 7, "disagree": 0, "too_close_to_tell": 3}}, "PBEsol against r²SCAN": {"on_each_member's_sign": {"agree": 5, "disagree": 0}, "on_each_pair's_order": {"agree": 8, "disagree": 0, "too_close_to_tell": 2}, "mean_difference": 0.082, "mean_absolute_difference_as_percent_of_the_mean_size": 9.9, "mean_absolute_difference_in_changes_between_members_as_percent_of_their_mean_size": 6.3}, "RPBE against r²SCAN": {"on_each_member's_sign": {"agree": 5, "disagree": 0}, "on_each_pair's_order": {"agree": 7, "disagree": 0, "too_close_to_tell": 3}, "mean_difference": 0.146, "mean_absolute_difference_as_percent_of_the_mean_size": 17.6, "mean_absolute_difference_in_changes_between_members_as_percent_of_their_mean_size": 21.7}}}]}